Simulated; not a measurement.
{"formula": "Ca2Ta2O7", "space_group": "Cmc2_1", "property": "Raman spectrum", "method": {"name": "harmonic modes at Γ, from force constants, Born charges and Raman tensors by perturbation theory in r²SCAN, with Placzek's formula for a powder's areas at 532 nm and 300 K, off resonance", "program": "The DFT code, with our own scripts for the modes, their symmetries and their areas", "known_error": "In our tests on 40 insulators, half of 110 measured Raman lines were met within 1.4%, and nine in ten within 7%; the line of largest area was the one that is measured strongest in 8 of 10 crystals (whose spectra we took from memory), and no efficiency was set against a measured one."}, "notes": ["Strongest means of largest area. Widths aren't calculated, and a narrow line may stand taller.", "Only a few kinds of bond are examined in naming a mode's motion, so it may also stretch others.", "Stability away from Γ wasn't calculated.", "The values leave out spin–orbit coupling.", "The remaining notes are on the crystal's structure and ground state.", "In a wide-gap oxide of Ti, V, Nb, Ta, Mo or W, the gap in r²SCAN is typically 0 to 15% below the measured edge of absorption, by our tests."], "caution": "Some of these results are doubtful; see the notes after them.", "values": {"lines_allowed_by_symmetry": 63, "strongest_line_cm-1": 821, "strongest_line_percent_of_area": 16, "strongest_line_efficiency_1e-9_per_cm_per_sr": 130, "total_efficiency_1e-9_per_cm_per_sr": 830, "lines": [{"frequency_cm-1": 55, "symmetry": "A1", "area_percent_of_strongest": 7, "kinetic_energy_and_motion": "O 54%, Ca 32%"}, {"frequency_cm-1": 64, "symmetry": "B2", "area_percent_of_strongest": 3, "kinetic_energy_and_motion": "Ta 71%, Ca 16%"}, {"frequency_cm-1": 68, "symmetry": "A2", "area_percent_of_strongest": 43, "kinetic_energy_and_motion": "Ta 87%"}, {"frequency_cm-1": 72, "symmetry": "A1", "area_percent_of_strongest": 4, "kinetic_energy_and_motion": "Ca 58%, Ta 29%"}, {"frequency_cm-1": 75, "symmetry": "B1", "area_percent_of_strongest": "<1", "kinetic_energy_and_motion": "Ta 81%"}, {"frequency_cm-1": 85, "symmetry": "B2", "area_percent_of_strongest": 1, "kinetic_energy_and_motion": "Ca 59%, Ta 32%"}, {"frequency_cm-1": 93, "symmetry": "A2", "area_percent_of_strongest": 1, "kinetic_energy_and_motion": "Ta 95%"}, {"frequency_cm-1": 111, "symmetry": "B2", "area_percent_of_strongest": 2, "kinetic_energy_and_motion": "Ta 61%, O 24%, Ca 16%"}, {"frequency_cm-1": 112, "symmetry": "A1", "area_percent_of_strongest": 8, "kinetic_energy_and_motion": "Ta 63%, Ca 19%, O 18%"}, {"frequency_cm-1": 131, "symmetry": "A1", "area_percent_of_strongest": 4, "kinetic_energy_and_motion": "O 43%, Ta 41%, Ca 16%"}, {"frequency_cm-1": 131, "symmetry": "B1", "area_percent_of_strongest": "<1", "kinetic_energy_and_motion": "Ca 65%, Ta 25%"}, {"frequency_cm-1": 147, "symmetry": "A1", "area_percent_of_strongest": 4, "kinetic_energy_and_motion": "Ca 47%, O 31%, Ta 22%"}, {"frequency_cm-1": 151, "symmetry": "A2", "area_percent_of_strongest": 7, "kinetic_energy_and_motion": "Ca 71%, O 27%"}, {"frequency_cm-1": 155, "symmetry": "A1", "area_percent_of_strongest": 4, "kinetic_energy_and_motion": "Ca 68%, Ta 16%, O 16%"}, {"frequency_cm-1": 161, "symmetry": "B2", "area_percent_of_strongest": 2, "kinetic_energy_and_motion": "Ca 51%, O 33%, Ta 17%"}, {"frequency_cm-1": 173, "symmetry": "B1", "area_percent_of_strongest": 5, "kinetic_energy_and_motion": "Ca 78%, O 16%"}, {"frequency_cm-1": 173, "symmetry": "B2", "area_percent_of_strongest": 2, "kinetic_energy_and_motion": "Ca 56%, O 38%"}, {"frequency_cm-1": 175, "symmetry": "A2", "area_percent_of_strongest": 1, "kinetic_energy_and_motion": "Ca 93%"}, {"frequency_cm-1": 179, "symmetry": "B2", "area_percent_of_strongest": 1, "kinetic_energy_and_motion": "Ca 47%, O 37%, Ta 17%"}, {"frequency_cm-1": 193, "symmetry": "A1", "area_percent_of_strongest": 7, "kinetic_energy_and_motion": "Ta 37%, Ca 35%, O 28%"}, {"frequency_cm-1": 210, "symmetry": "B2", "area_percent_of_strongest": 4, "kinetic_energy_and_motion": "Ca 51%, O 35%"}, {"frequency_cm-1": 211, "symmetry": "B1", "area_percent_of_strongest": 4, "kinetic_energy_and_motion": "O 75%, Ta 18%"}, {"frequency_cm-1": 220, "symmetry": "A1", "area_percent_of_strongest": 9, "kinetic_energy_and_motion": "O 78%"}, {"frequency_cm-1": 225, "symmetry": "A2", "area_percent_of_strongest": 65, "kinetic_energy_and_motion": "O 77%, Ca 15%"}, {"frequency_cm-1": 233, "symmetry": "A1", "area_percent_of_strongest": 9, "kinetic_energy_and_motion": "O 56%, Ca 25%, Ta 19%"}, {"frequency_cm-1": 241, "symmetry": "B2", "area_percent_of_strongest": 1, "kinetic_energy_and_motion": "O 84%"}, {"frequency_cm-1": 244, "symmetry": "B2", "area_percent_of_strongest": "<1", "kinetic_energy_and_motion": "O 70%, Ca 18%"}, {"frequency_cm-1": 262, "symmetry": "A2", "area_percent_of_strongest": 22, "kinetic_energy_and_motion": "O 97%"}, {"frequency_cm-1": 263, "symmetry": "A1", "area_percent_of_strongest": 7, "kinetic_energy_and_motion": "O 54%, Ca 42%"}, {"frequency_cm-1": 271, "symmetry": "A1", "area_percent_of_strongest": 5, "kinetic_energy_and_motion": "O 83%"}, {"frequency_cm-1": 272, "symmetry": "B2", "area_percent_of_strongest": 3, "kinetic_energy_and_motion": "O 80%, Ta 15%"}, {"frequency_cm-1": 274, "symmetry": "B1", "area_percent_of_strongest": 15, "kinetic_energy_and_motion": "O 92%"}, {"frequency_cm-1": 286, "symmetry": "A2", "area_percent_of_strongest": 20, "kinetic_energy_and_motion": "O 92%"}, {"frequency_cm-1": 292, "symmetry": "B1", "area_percent_of_strongest": 2, "kinetic_energy_and_motion": "O 85%"}, {"frequency_cm-1": 297, "symmetry": "B2", "area_percent_of_strongest": 8, "kinetic_energy_and_motion": "O 62%, Ca 23%"}, {"frequency_cm-1": 304, "symmetry": "A1", "area_percent_of_strongest": 12, "kinetic_energy_and_motion": "O 71%, Ta 19%"}, {"frequency_cm-1": 311, "symmetry": "B1", "area_percent_of_strongest": 28, "kinetic_energy_and_motion": "O 100%"}, {"frequency_cm-1": 330, "symmetry": "B2", "area_percent_of_strongest": 5, "kinetic_energy_and_motion": "O 79%, Ta 16%"}, {"frequency_cm-1": 338, "symmetry": "A2", "area_percent_of_strongest": 12, "kinetic_energy_and_motion": "O 97%"}, {"frequency_cm-1": 339, "symmetry": "B1", "area_percent_of_strongest": 1, "kinetic_energy_and_motion": "O 96%"}, {"frequency_cm-1": 343, "symmetry": "A1", "area_percent_of_strongest": 21, "kinetic_energy_and_motion": "O 86%"}, {"frequency_cm-1": 354, "symmetry": "A2", "area_percent_of_strongest": 3, "kinetic_energy_and_motion": "O 99%"}, {"frequency_cm-1": 367, "symmetry": "B2", "area_percent_of_strongest": 2, "kinetic_energy_and_motion": "O 64%, Ta 20%, Ca 16%"}, {"frequency_cm-1": 368, "symmetry": "A1", "area_percent_of_strongest": 13, "kinetic_energy_and_motion": "O 84%"}, {"frequency_cm-1": 376, "symmetry": "B2", "area_percent_of_strongest": "<1", "kinetic_energy_and_motion": "O 85%"}, {"frequency_cm-1": 438, "symmetry": "A1", "area_percent_of_strongest": 6, "kinetic_energy_and_motion": "O 95%"}, {"frequency_cm-1": 454, "symmetry": "B2", "area_percent_of_strongest": 5, "kinetic_energy_and_motion": "O 91%"}, {"frequency_cm-1": 454, "symmetry": "A1", "area_percent_of_strongest": 12, "kinetic_energy_and_motion": "O 88%"}, {"frequency_cm-1": 478, "symmetry": "B2", "area_percent_of_strongest": 8, "kinetic_energy_and_motion": "O 98%"}, {"frequency_cm-1": 587, "symmetry": "A1", "area_percent_of_strongest": 2, "kinetic_energy_and_motion": "O 99%; stretches Ta–O"}, {"frequency_cm-1": 593, "symmetry": "A2", "area_percent_of_strongest": 9, "kinetic_energy_and_motion": "O 99%; stretches Ta–O"}, {"frequency_cm-1": 594, "symmetry": "B1", "area_percent_of_strongest": 1, "kinetic_energy_and_motion": "O 99%; stretches Ta–O"}, {"frequency_cm-1": 611, "symmetry": "A1", "area_percent_of_strongest": 6, "kinetic_energy_and_motion": "O 97%; stretches Ta–O"}, {"frequency_cm-1": 613, "symmetry": "B2", "area_percent_of_strongest": 6, "kinetic_energy_and_motion": "O 97%; stretches Ta–O"}, {"frequency_cm-1": 630, "symmetry": "A2", "area_percent_of_strongest": 13, "kinetic_energy_and_motion": "O 99%; stretches Ta–O"}, {"frequency_cm-1": 651, "symmetry": "B2", "area_percent_of_strongest": 15, "kinetic_energy_and_motion": "O 95%; stretches Ta–O"}, {"frequency_cm-1": 654, "symmetry": "B1", "area_percent_of_strongest": 3, "kinetic_energy_and_motion": "O 99%; stretches Ta–O"}, {"frequency_cm-1": 673, "symmetry": "A1", "area_percent_of_strongest": 2, "kinetic_energy_and_motion": "O 96%; stretches Ta–O"}, {"frequency_cm-1": 695, "symmetry": "B2", "area_percent_of_strongest": "<1", "kinetic_energy_and_motion": "O 93%; stretches Ta–O"}, {"frequency_cm-1": 812, "symmetry": "B2", "area_percent_of_strongest": 22, "kinetic_energy_and_motion": "O 96%; stretches Ta–O"}, {"frequency_cm-1": 821, "symmetry": "A1", "area_percent_of_strongest": 100, "kinetic_energy_and_motion": "O 94%; stretches Ta–O"}, {"frequency_cm-1": 872, "symmetry": "A1", "area_percent_of_strongest": 31, "kinetic_energy_and_motion": "O 97%; stretches Ta–O"}, {"frequency_cm-1": 877, "symmetry": "B2", "area_percent_of_strongest": 1, "kinetic_energy_and_motion": "O 99%; stretches Ta–O"}], "optical_modes_by_where_symmetry_allows_them": {"Raman": "11A2", "Raman and infrared": "21A1 + 10B1 + 21B2"}, "mean_electronic_permittivity": 4.17}, "structure": {"cell": {"a": 3.902, "b": 26.639, "c": 5.546}, "sites": [["Ca", "4a", 0, 0.0557, 0], ["Ca", "4a", 0, 0.2164, 0.4353], ["Ta", "4a", 0, 0.34, 0.4627], ["Ta", "4a", 0, 0.4458, 0.9771], ["O", "4a", 0, 0.0443, 0.4724], ["O", "4a", 0, 0.148, 0.9757], ["O", "4a", 0, 0.2864, 0.6836], ["O", "4a", 0, 0.2981, 0.194], ["O", "4a", 0, 0.3906, 0.766], ["O", "4a", 0, 0.4104, 0.2812], ["O", "4a", 0, 0.488, 0.6679]], "relaxed_in": "r²SCAN", "starting_structure": "a guess, made by putting other elements into another crystal's structure, and relaxing or resizing it with learned potentials"}, "ground_state": {"method": "r²SCAN", "program": "dft", "energy_above_hull_meV_per_atom": 20, "magnetic_order": "none"}, "notes_on_the_results": {"notes": ["The line at 225 cm⁻¹ is 65% as strong as the strongest, so the calculation's error could make them change places.", "In the vibration at 821 cm⁻¹, with the largest move of an atom taken as 0.1 Å, the first-order changes of length include −0.04 to +0.11 Å for Ta–O (1.86 to 2.16 Å long, and changing most at 1.86) and −0.06 to +0.01 Å for Ca–O (2.32 to 2.67 Å long, and changing most at 2.45).", "For the three strongest lines, the sites with at least 15% of the kinetic energy are: O4 (47%) and O3 (38%) in the A1 line at 821 cm⁻¹; O5 (55%) and O4 (16%) in the A2 line at 225 cm⁻¹; Ta1 (76%) in the A2 line at 68 cm⁻¹. An element's sites are numbered in the structure's order.", "Polar modes are given at their transverse frequencies, with only the Raman area that is scattered within about 15 cm⁻¹ of those. Their longitudinal and oblique waves scatter at other frequencies, up to 883 cm⁻¹, and are left out of the lines, the total and the shares.", "The remaining notes are on the crystal's structure and ground state.", "The crystal lies 20 meV per atom above another structure of this formula, one built by analogy with a form of Ca₂Nb₂O₇, in space group P2_1."]}, "run_times": {"this_property": ["r²SCAN DFPT Γ-point phonons, permittivity and Born charges with their ground state (22 atoms, 40 k-points, further k-points of its own for the field's response): 75 s on 16 vCPUs (AMD EPYC).", "r²SCAN DFPT Γ-point phonons with their ground state (22 atoms, 160 k-points): 2.7 min on 16 vCPUs (AMD EPYC).", "r²SCAN DFPT Raman tensors and χ⁽²⁾ with their ground state (22 atoms, 15 k-points, 300-point k-mesh for the density and further k-points of its own for the field's response): 3.9 min on 16 vCPUs (Intel Xeon).", "Together these used 2.1 vCPU-hours."]}}